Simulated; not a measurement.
{"material": "I-4 Ni₃P(110) on F-43m ZrCoBi(110)", "family": "metals on semiconductors and insulators", "design": {"substrate": "ZrCoBi", "film": "Ni3P", "fit": 1}, "method": "One abrupt interface between two stoichiometric slabs in vacuum, at 0 K, with the film strained to the substrate. Indices are on the axes of each space group's standard setting. Each crystal was relaxed beforehand in r²SCAN+rVV10 in VASP. The learned potential PET-MAD ranked its faces and endings, and with D3 chose the arrangement, and but for magnetic metals and some other magnets set the film's thinning and inner displacements and each slab's far face, which DFT holds as they are. r²SCAN+rVV10 in our DFT code (PAW, 480 eV, dipole correction) relaxed up to 6 Å on each side of the interface, and the same atoms of each slab alone, for up to three pairs of endings. The values are those of the pair with the highest work of separation less the cost of its two cuts, which is the potential's less what the bare slabs gain in DFT. Band edges are those of the unstrained bulk crystals in HSE06, plus any spin–orbit shift from r²SCAN in VASP, lined up by the atoms' potentials in each slab's middle, and followed to the interface along any field there.", "check_against_measurements": {"summary": "The barriers were compared with published measurements on 249 pairs, whatever face was measured and with a pair's two barriers related by its measured gap, and were 0.45 eV off for electrons and 0.53 for holes (root mean square), with the largest misses on wide gaps. Their differences between two substrates under one metal beat predicting none, though for electrons only narrowly without the gaps of over 5 eV, but those between two metals on one substrate didn't: they were 0.44 eV off against 0.38, though 70% of those measured at 0.2 eV or more had the right sign. The works were compared with those of 62 pairs, mostly from liquid drops on ceramics or glass and then raised by 28% (the median by which the solid metals' calculated surface energies exceed their liquids' measured surface tensions), and were 0.76 J/m² too high on average, most of all on nitrides, SiC and diamond, and their differences were worse than predicting none (1.04 against 0.54 J/m²). The dipole is unchecked. Where two metals' barriers were calculated to differ by 0.65 eV or more, the measured difference was typically a third of that, so a ranking of metals is the calculation's, and may not hold in real contacts. The 25 electron barriers that were calculated at 0.6 eV or less, with 1.5 eV or more for holes, were 0.5 eV too low on average. About a fifth of the library was added after this comparison: most of its magnets, ordered alloys and semimetals, every crystal of over 24 atoms, and those with Pr, Nd or a noble gas. Eleven electron barriers with those metals, seven of them Cr's, were then 0.77 eV off, or 0.43 without Cr on BN, which was 2.2 eV too low. Three more were stopped unfinished.", "properties": {"electron barrier": {"bar": "missed, with an error in a change of substrate of 0.63 eV, against a bar of 0.40 and 1.31 for predicting no change", "least_change_taken_as_resolved": "0.65 eV"}, "hole barrier": {"bar": "missed, with an error in a change of substrate of 0.80 eV, against a bar of 0.40 and 1.71 for predicting no change", "least_change_taken_as_resolved": "0.8 eV"}}, "failed": {"a barrier's change between two metals on one substrate": "an error of 0.44 eV, against a bar of 0.40 and 0.38 for predicting no change", "work of separation": "an error in a change of 1.04 J/m², against a bar of 0.45 and 0.54 for predicting no change"}}, "known_limit": "Against measurements of liquid metals on crystals with a gap, this method's works of separation did worse than predicting no change. They are those of ideal, clean faces, and can be many times the measured ones, above all on diamond, SiC and nitrides. Our DFT code often warns that a k-mesh, which is shifted off Γ, lacks the crystal's symmetry. For 107 bulk crystals with that warning, the HSE06 gaps were within 0.1 eV of VASP's. Its effect on the slabs is untested.", "warnings": ["Nothing tests how far the two crystals would react in time, or whether this interface could be grown. Other faces, endings or oxygen contents can give very different values."], "caution": "Some of these results are doubtful; see the notes after them.", "substrate": {"formula": "ZrCoBi", "space_group": "F-43m", "lattice_lengths_A": [6.167, 6.167, 6.167], "face": "(110)", "cells_in_the_ending": 1, "outer_planes_before_relaxing": "ZrCoBi, ZrCoBi at 2.2 Å", "on_the_relaxed_bare_face": "each element's outermost atom lies at a depth of 0.0 Å for Bi, 0.4 Å for Zr and 0.5 Å for Co", "hse06_gap_eV": 1.3, "r2scan_rvv10_gap_without_spin_orbit_coupling_eV": 1.14, "spin_orbit_coupling_included": true, "bare_ionisation_energy_eV": 4.5, "bare_electron_affinity_eV": 3.2}, "film": {"formula": "Ni3P", "space_group": "I-4", "lattice_lengths_A": [8.844, 8.844, 4.317], "face": "(110)", "cells_in_the_ending": 1, "outer_planes_before_relaxing": "Ni₂, NiP at 0.4 Å, P at 1.0 Å, Ni at 1.3 Å", "on_the_relaxed_bare_face": "each element's outermost atom lies at a depth of 0.0 Å for Ni and 0.2 Å for P", "note": "The lattice lengths are the unstrained crystal's, and the bare levels the strained film's.", "bare_work_function_eV": 4.88}, "fit": "2 cells of Ni₃P(110) on 2 of ZrCoBi(110), with [001] along [1-10], in 53.8 Å² and 130 atoms; the film is strained by +1.0% and −1.4% in the plane and +0.3% along its normal", "values": {"electron_barrier_eV": 0.6, "hole_barrier_eV": 0.69, "work_of_separation_J_per_m2": 2.48, "shortest_distance_across_A": 2.23, "interface_dipole_eV": 1.08}, "standard_errors": {}, "definitions": {"electron_barrier_eV": "The substrate's conduction edge less the Fermi level.", "hole_barrier_eV": "The Fermi level less the substrate's valence edge.", "work_of_separation_J_per_m2": "The energy to part the interface into two relaxed slabs, with the film still strained.", "shortest_distance_across_A": "The shortest distance between an atom of the substrate and one of the film.", "interface_dipole_eV": "How far joining raises the film's levels against the substrate's, from where a common vacuum level puts them."}, "search": ["the learned potential PET-MAD, with D3's dispersion, relaxed 32 placings, and has a work of separation of 2.64 J/m² for this one", "ZrCoBi ends, before relaxing and in one cell of its face, in ZrCoBi, ZrCoBi at 2.2 Å", "Ni₃P ends, before relaxing and in one cell of its face, in Ni₂, NiP at 0.4 Å, P at 1.0 Å, Ni at 1.3 Å"], "other_endings": [], "bonding": "shortest distance across 2.23 Å (P–Co, the film's atom first); contacts within 1.17 times their covalent radii and 0.7 Å of both atoms' shortest: P–Co 1.9 per nm² at 2.23 Å, Ni–Zr 7.4 per nm² at 2.46–3.01 Å, Ni–Co 5.6 per nm² at 2.49–2.66 Å, P–Zr 3.7 per nm² at 2.62–2.84 Å, Ni–Bi 5.6 per nm² at 2.64–2.68 Å", "structure": {"cell_A": [[4.361, 0.0, 0.0], [0.0, 12.335, 0.0], [0.0, 0.0, 50.4]], "symbols": "Zr Co Bi Zr Co Bi Zr Co Bi Zr Co Bi Zr Co Bi Zr Co Bi Zr Co Bi Zr Co Bi Zr Co Bi Zr Co Bi Zr Co Bi Zr Co Bi Zr Co Bi Zr Co Bi Zr Co Bi Zr Co Bi Zr Co Bi Zr Co Bi Zr Co Bi Zr Co Bi Zr Co Bi Zr Co Bi Ni Ni P Ni P Ni Ni Ni Ni Ni Ni P Ni P Ni Ni Ni Ni P Ni P Ni Ni Ni Ni Ni Ni P Ni P Ni Ni Ni Ni P Ni P Ni Ni Ni Ni Ni Ni P Ni P Ni Ni Ni Ni P Ni P Ni Ni Ni Ni Ni Ni P Ni P Ni Ni", "substrate_atoms": 66, "positions_from_the_learned_potential_A": [[4.36, 12.3, 8.04], [2.18, 4.61, 8.1], [4.36, 3.04, 7.66], [2.18, 3.11, 9.99], [4.36, 1.5, 10.04], [2.18, 6.2, 10.14], [0.0, 12.32, 12.27], [2.18, 4.62, 12.27], [4.36, 3.07, 12.22], [2.18, 3.08, 14.41], [0.0, 1.54, 14.41], [2.18, 0.0, 14.41], [0.0, 6.17, 16.59], [2.18, 4.63, 16.59], [0.0, 3.08, 16.59], [2.18, 3.08, 18.77], [0.0, 1.54, 18.77], [2.18, 0.0, 18.77], [0.0, 0.0, 20.95], [2.18, 4.63, 20.95], [0.0, 3.08, 20.95], [2.18, 3.08, 23.14], [0.0, 1.54, 23.14], [2.18, 0.0, 23.14], [0.0, 12.33, 25.3], [2.19, 4.63, 25.29], [0.01, 3.09, 25.3], [2.21, 3.09, 27.47], [0.0, 1.53, 27.45], [2.18, 12.33, 27.46], [0.01, 12.31, 29.68], [2.22, 4.66, 29.61], [0.08, 3.09, 29.61], [4.36, 6.14, 8.04], [2.18, 10.78, 8.1], [4.36, 9.21, 7.66], [2.18, 9.27, 9.99], [4.36, 7.67, 10.04], [2.18, 0.03, 10.14], [0.0, 6.15, 12.27], [2.18, 10.79, 12.27], [4.36, 9.24, 12.22], [2.18, 9.25, 14.41], [0.0, 7.71, 14.41], [2.18, 6.17, 14.41], [0.0, 12.33, 16.59], [2.18, 10.79, 16.59], [0.0, 9.25, 16.59], [2.18, 9.25, 18.77], [0.0, 7.71, 18.77], [2.18, 6.17, 18.77], [0.0, 6.17, 20.95], [2.18, 10.79, 20.95], [0.0, 9.25, 20.95], [2.18, 9.25, 23.14], [0.0, 7.71, 23.14], [2.18, 6.17, 23.14], [0.0, 6.17, 25.31], [2.17, 10.78, 25.29], [4.35, 9.25, 25.31], [2.15, 9.23, 27.49], [4.36, 7.7, 27.47], [2.18, 6.16, 27.48], [0.0, 6.14, 29.67], [2.12, 10.86, 29.61], [4.28, 9.24, 29.67], [2.18, 8.22, 42.74], [3.19, 10.58, 42.66], [0.0, 8.82, 42.56], [2.08, 0.49, 42.43], [4.29, 12.32, 42.1], [1.09, 10.49, 41.64], [1.01, 7.97, 40.66], [3.16, 9.19, 40.59], [3.17, 11.57, 40.27], [0.99, 0.42, 40.15], [1.06, 10.18, 39.25], [4.19, 8.31, 38.93], [2.0, 7.92, 38.35], [4.36, 11.85, 38.38], [3.17, 10.06, 38.03], [2.2, 0.09, 37.98], [0.01, 8.31, 36.65], [1.0, 10.65, 36.68], [2.18, 8.88, 36.25], [4.15, 0.45, 36.3], [1.98, 0.07, 35.75], [3.22, 10.56, 35.4], [3.21, 7.98, 34.46], [1.0, 9.17, 34.35], [0.9, 11.48, 34.17], [3.1, 0.44, 33.99], [3.24, 10.31, 33.0], [2.09, 8.34, 32.6], [4.23, 7.89, 32.01], [2.33, 11.85, 31.59], [1.05, 10.14, 31.91], [0.14, 0.16, 32.14], [0.0, 2.05, 42.74], [1.0, 4.41, 42.66], [2.19, 2.65, 42.56], [4.26, 6.66, 42.43], [2.11, 6.15, 42.1], [3.27, 4.32, 41.64], [3.19, 1.8, 40.66], [0.98, 3.02, 40.59], [0.99, 5.4, 40.27], [3.17, 6.59, 40.15], [3.24, 4.01, 39.25], [2.01, 2.14, 38.93], [4.18, 1.76, 38.35], [2.18, 5.68, 38.38], [0.99, 3.89, 38.03], [0.02, 6.26, 37.98], [2.19, 2.15, 36.66], [3.18, 4.51, 36.65], [4.35, 2.72, 36.27], [2.01, 6.64, 36.28], [4.21, 6.26, 35.7], [1.06, 4.4, 35.41], [0.98, 1.77, 34.51], [3.14, 3.0, 34.4], [3.14, 5.36, 34.05], [1.04, 6.64, 33.92], [1.11, 3.99, 33.04], [4.23, 2.22, 32.67], [2.08, 1.67, 32.11], [4.36, 5.7, 32.25], [3.18, 3.93, 31.78], [2.15, 6.28, 31.69]], "relaxed_positions_A": [[4.36, 12.3, 8.04], [2.18, 4.61, 8.1], [4.36, 3.04, 7.66], [2.18, 3.11, 9.99], [4.36, 1.5, 10.04], [2.18, 6.2, 10.14], [0.0, 12.32, 12.27], [2.18, 4.62, 12.27], [4.36, 3.07, 12.22], [2.18, 3.08, 14.41], [0.0, 1.54, 14.41], [2.18, 0.0, 14.41], [0.0, 6.17, 16.59], [2.18, 4.63, 16.59], [0.0, 3.08, 16.59], [2.18, 3.08, 18.77], [0.0, 1.54, 18.77], [2.18, 0.0, 18.77], [0.0, 0.0, 20.95], [2.18, 4.63, 20.95], [0.0, 3.08, 20.95], [2.18, 3.08, 23.14], [0.0, 1.54, 23.14], [2.18, 0.0, 23.14], [-0.0, 12.33, 25.31], [2.18, 4.62, 25.31], [0.0, 3.08, 25.31], [2.19, 3.08, 27.47], [-0.01, 1.52, 27.48], [2.18, 12.33, 27.48], [0.01, 12.22, 29.68], [2.19, 4.63, 29.64], [0.04, 3.08, 29.62], [4.36, 6.14, 8.04], [2.18, 10.78, 8.1], [4.36, 9.21, 7.66], [2.18, 9.27, 9.99], [4.36, 7.67, 10.04], [2.18, 0.03, 10.14], [0.0, 6.15, 12.27], [2.18, 10.79, 12.27], [4.36, 9.24, 12.22], [2.18, 9.25, 14.41], [0.0, 7.71, 14.41], [2.18, 6.17, 14.41], [0.0, 12.33, 16.59], [2.18, 10.79, 16.59], [0.0, 9.25, 16.59], [2.18, 9.25, 18.77], [0.0, 7.71, 18.77], [2.18, 6.17, 18.77], [0.0, 6.17, 20.95], [2.18, 10.79, 20.95], [0.0, 9.25, 20.95], [2.18, 9.25, 23.14], [0.0, 7.71, 23.14], [2.18, 6.17, 23.14], [-0.0, 6.16, 25.32], [2.17, 10.79, 25.31], [4.35, 9.25, 25.31], [2.16, 9.23, 27.49], [4.35, 7.69, 27.48], [2.17, 6.16, 27.5], [-0.01, 6.1, 29.7], [2.13, 10.8, 29.63], [4.3, 9.19, 29.69], [2.19, 8.24, 42.77], [3.19, 10.6, 42.7], [0.01, 8.84, 42.6], [2.08, 0.52, 42.47], [4.29, 12.34, 42.13], [1.09, 10.51, 41.68], [1.02, 7.99, 40.69], [3.17, 9.21, 40.63], [3.17, 11.59, 40.31], [0.99, 0.45, 40.18], [1.06, 10.2, 39.29], [4.2, 8.33, 38.96], [2.01, 7.95, 38.39], [4.36, 11.87, 38.42], [3.18, 10.08, 38.06], [2.21, 0.12, 38.01], [0.02, 8.34, 36.66], [1.0, 10.68, 36.7], [2.18, 8.9, 36.27], [4.17, 0.48, 36.32], [2.02, 0.09, 35.76], [3.24, 10.56, 35.41], [3.22, 7.99, 34.48], [1.01, 9.19, 34.36], [0.92, 11.5, 34.17], [3.11, 0.45, 33.99], [3.23, 10.33, 33.02], [2.11, 8.36, 32.6], [4.25, 7.89, 32.03], [2.3, 11.86, 31.59], [1.03, 10.16, 31.93], [0.13, 0.19, 32.12], [0.01, 2.07, 42.77], [1.01, 4.44, 42.7], [2.19, 2.67, 42.6], [4.27, 6.68, 42.47], [2.11, 6.18, 42.13], [3.27, 4.35, 41.68], [3.2, 1.82, 40.69], [0.99, 3.04, 40.63], [0.99, 5.42, 40.31], [3.17, 6.61, 40.18], [3.24, 4.03, 39.29], [2.02, 2.16, 38.96], [4.19, 1.78, 38.39], [2.18, 5.7, 38.42], [1.0, 3.91, 38.06], [0.02, 6.28, 38.01], [2.19, 2.18, 36.68], [3.19, 4.54, 36.68], [4.36, 2.74, 36.28], [2.03, 6.67, 36.3], [4.23, 6.27, 35.74], [1.08, 4.41, 35.42], [1.0, 1.78, 34.52], [3.16, 3.02, 34.4], [3.16, 5.39, 34.09], [1.05, 6.66, 33.95], [1.15, 4.01, 33.04], [4.27, 2.24, 32.67], [2.12, 1.67, 32.14], [4.37, 5.72, 32.29], [3.23, 3.97, 31.8], [2.14, 6.29, 31.73]], "largest_force_eV_per_A": 0.023}, "notes_on_the_results": {"warnings": ["Alone, the slab of ZrCoBi has states deep in its gap, as a face that isn't fully reconstructed does. Its bare levels, the dipole and the work may therefore be far from a real surface's, and so may the line-up where the crystals hardly bond."]}, "run_times": ["structure search with the learned potential PET-MAD and D3 (130 atoms): 130 s on 16 vCPUs (Intel Xeon).", "r²SCAN+rVV10 potentials and edges of a bulk crystal in our DFT code (3 atoms): 6 s on 16 vCPUs (AMD EPYC).", "HSE06 band edges of a bulk crystal in our DFT code (3 atoms): 12 s on 16 vCPUs (Intel Xeon).", "r²SCAN+rVV10 relaxation of a slab in our DFT code, 3 runs (64 to 130 atoms): 69 to 836 s each on 16 vCPUs (Intel Xeon).", "r²SCAN+rVV10 single point of a slab in our DFT code (130 atoms): 386 s on 60 vCPUs (AMD EPYC).", "r²SCAN+rVV10 single point of a slab in our DFT code, 2 runs (64 to 66 atoms): 149 to 181 s each on 16 vCPUs (Intel Xeon)."]}